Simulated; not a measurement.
{"series": "Ordered monolayers: R = 1H,1H,2H,2H-perfluorodecyl; bare Mo(110); 3.58 molecules per nm²", "what_changes": "the head", "about": "These values are gathered from the members' own records, and the series may have further members that aren't given here. A pair of members is compared in the methods that have both. The methods disagree on it if two put it in opposite orders, each by more than any stated margin, and it's otherwise too close to tell if one is within that margin. Signs are counted likewise. A percentage is null where the mean size is within the margin. Agreement between methods doesn't show that they're right.", "quantities": [{"quantity": "the energy of the equation, per molecule, in eV", "methods_and_checks": ["Plane-wave PAW DFT in VASP 6.6.1, at 0 K with no vibrations. rev-vdW-DF2 relaxed the structures, and r²SCAN+rVV10, optB88-vdW and BEEF-vdW are single points on those. These calculations missed our marks against measured monolayers, as their changes of work function are off by 69 to 87%, mostly too negative, and their energies are unchecked. A second, harder search of 55 random layers found a packing over 0.1 eV lower for 3 of them, by up to 0.3 eV (16%). It moved their changes of work function, which depend strongly on the packing, by about 0.14 eV (12%) on average, and by up to 1.6 eV."], "members": [{"member": "R–COOH → RCOO* + ½ H₂", "note": "A carboxylate has bent over, and binds through its carbon too, with two single C–O bonds. Its dipole is unlike the upright form's.", "rev-vdW-DF2": -2.93, "r²SCAN+rVV10": -3.19, "optB88-vdW": -3.41, "BEEF-vdW": -2.68}, {"member": "R–C≡CH → RCC* + ½ H₂", "rev-vdW-DF2": -4.11, "r²SCAN+rVV10": -4.57, "optB88-vdW": -4.42, "BEEF-vdW": -3.8}, {"member": "R–NH₂ → RNH₂*", "rev-vdW-DF2": -1.74, "r²SCAN+rVV10": -2.02, "optB88-vdW": -2.23, "BEEF-vdW": -1.61}, {"member": "R–OH → RO* + ½ H₂", "rev-vdW-DF2": -2.36, "r²SCAN+rVV10": -2.68, "optB88-vdW": -2.9, "BEEF-vdW": -2.26}, {"member": "R–PO(OH)₂ → RPO₃* + H₂", "rev-vdW-DF2": -3.97, "r²SCAN+rVV10": -4.31, "optB88-vdW": -4.55, "BEEF-vdW": -3.76}, {"member": "R–PO(OH)₂ → RPO₃H* + ½ H₂", "rev-vdW-DF2": -3.36, "r²SCAN+rVV10": -3.72, "optB88-vdW": -3.97, "BEEF-vdW": -3.17}, {"member": "R–SH → RS* + ½ H₂", "rev-vdW-DF2": -3.07, "r²SCAN+rVV10": -3.38, "optB88-vdW": -3.48, "BEEF-vdW": -2.93}, {"member": "R–SO₃H → RSO₃* + ½ H₂", "rev-vdW-DF2": -3.12, "r²SCAN+rVV10": -3.44, "optB88-vdW": -3.74, "BEEF-vdW": -3.07}], "agreement": {"margin": 0.1, "all methods": {"on_each_member's_sign": {"agree": 8, "disagree": 0}, "on_each_pair's_order": {"agree": 24, "disagree": 1, "too_close_to_tell": 3}}, "r²SCAN+rVV10 against rev-vdW-DF2": {"on_each_member's_sign": {"agree": 8, "disagree": 0}, "on_each_pair's_order": {"agree": 27, "disagree": 0, "too_close_to_tell": 1}, "mean_difference": -0.331, "mean_absolute_difference_as_percent_of_the_mean_size": 10.7, "mean_absolute_difference_in_changes_between_members_as_percent_of_their_mean_size": 7.3}, "optB88-vdW against rev-vdW-DF2": {"on_each_member's_sign": {"agree": 8, "disagree": 0}, "on_each_pair's_order": {"agree": 25, "disagree": 1, "too_close_to_tell": 2}, "mean_difference": -0.505, "mean_absolute_difference_as_percent_of_the_mean_size": 16.4, "mean_absolute_difference_in_changes_between_members_as_percent_of_their_mean_size": 13.5}, "BEEF-vdW against rev-vdW-DF2": {"on_each_member's_sign": {"agree": 8, "disagree": 0}, "on_each_pair's_order": {"agree": 25, "disagree": 0, "too_close_to_tell": 3}, "mean_difference": 0.173, "mean_absolute_difference_as_percent_of_the_mean_size": 5.6, "mean_absolute_difference_in_changes_between_members_as_percent_of_their_mean_size": 11.0}}}, {"quantity": "the change of work function, in eV", "methods_and_checks": ["Plane-wave PAW DFT in VASP 6.6.1, at 0 K with no vibrations. rev-vdW-DF2 relaxed the structures, and r²SCAN+rVV10, optB88-vdW and BEEF-vdW are single points on those. These calculations missed our marks against measured monolayers, as their changes of work function are off by 69 to 87%, mostly too negative, and their energies are unchecked. A second, harder search of 55 random layers found a packing over 0.1 eV lower for 3 of them, by up to 0.3 eV (16%). It moved their changes of work function, which depend strongly on the packing, by about 0.14 eV (12%) on average, and by up to 1.6 eV."], "members": [{"member": "R–COOH → RCOO* + ½ H₂", "note": "A carboxylate has bent over, and binds through its carbon too, with two single C–O bonds. Its dipole is unlike the upright form's.", "rev-vdW-DF2": 0.82, "r²SCAN+rVV10": 0.77, "optB88-vdW": 0.88, "BEEF-vdW": 1.01}, {"member": "R–C≡CH → RCC* + ½ H₂", "rev-vdW-DF2": 0.65, "r²SCAN+rVV10": 0.62, "optB88-vdW": 0.7, "BEEF-vdW": 0.81}, {"member": "R–NH₂ → RNH₂*", "rev-vdW-DF2": -1.17, "r²SCAN+rVV10": -1.26, "optB88-vdW": -1.16, "BEEF-vdW": -1.05}, {"member": "R–OH → RO* + ½ H₂", "rev-vdW-DF2": 0.22, "r²SCAN+rVV10": 0.19, "optB88-vdW": 0.25, "BEEF-vdW": 0.34}, {"member": "R–PO(OH)₂ → RPO₃* + H₂", "rev-vdW-DF2": -0.14, "r²SCAN+rVV10": -0.18, "optB88-vdW": -0.07, "BEEF-vdW": 0.1}, {"member": "R–PO(OH)₂ → RPO₃H* + ½ H₂", "rev-vdW-DF2": -0.32, "r²SCAN+rVV10": -0.4, "optB88-vdW": -0.28, "BEEF-vdW": -0.18}, {"member": "R–SH → RS* + ½ H₂", "rev-vdW-DF2": -0.05, "r²SCAN+rVV10": -0.11, "optB88-vdW": 0.0, "BEEF-vdW": 0.12}, {"member": "R–SO₃H → RSO₃* + ½ H₂", "rev-vdW-DF2": -0.08, "r²SCAN+rVV10": -0.15, "optB88-vdW": -0.05, "BEEF-vdW": 0.09}], "agreement": {"margin": 0.3, "all methods": {"on_each_member's_sign": {"agree": 3, "disagree": 0, "too_close_to_tell": 5}, "on_each_pair's_order": {"agree": 18, "disagree": 0, "too_close_to_tell": 10}}, "r²SCAN+rVV10 against rev-vdW-DF2": {"on_each_member's_sign": {"agree": 4, "disagree": 0, "too_close_to_tell": 4}, "on_each_pair's_order": {"agree": 19, "disagree": 0, "too_close_to_tell": 9}, "mean_difference": -0.0563, "mean_absolute_difference_as_percent_of_the_mean_size": 13.0, "mean_absolute_difference_in_changes_between_members_as_percent_of_their_mean_size": 3.9}, "optB88-vdW against rev-vdW-DF2": {"on_each_member's_sign": {"agree": 3, "disagree": 0, "too_close_to_tell": 5}, "on_each_pair's_order": {"agree": 19, "disagree": 0, "too_close_to_tell": 9}, "mean_difference": 0.0425, "mean_absolute_difference_as_percent_of_the_mean_size": 9.9, "mean_absolute_difference_in_changes_between_members_as_percent_of_their_mean_size": 3.2}, "BEEF-vdW against rev-vdW-DF2": {"on_each_member's_sign": {"agree": 3, "disagree": 0, "too_close_to_tell": 5}, "on_each_pair's_order": {"agree": 18, "disagree": 0, "too_close_to_tell": 10}, "mean_difference": 0.164, "mean_absolute_difference_as_percent_of_the_mean_size": 38.0, "mean_absolute_difference_in_changes_between_members_as_percent_of_their_mean_size": 6.5}}}]}